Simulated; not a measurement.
{"material": "Pm-3n W(111) on R-3m KTbS₂(0001)", "family": "metals on semiconductors and insulators", "design": {"substrate": "KTbS2", "film": "W Pm-3n", "fit": 1}, "method": "One abrupt interface between two stoichiometric slabs in vacuum, at 0 K, with the film strained to the substrate. Indices are on the axes of each space group's standard setting. Each crystal was relaxed beforehand in r²SCAN+rVV10 in VASP. The learned potential PET-MAD ranked its faces and endings, and with D3 chose the arrangement, and but for magnetic metals and some other magnets set the film's thinning and inner displacements and each slab's far face, which DFT holds as they are. r²SCAN+rVV10 in our DFT code (PAW, 480 eV, dipole correction) relaxed up to 6 Å on each side of the interface, and the same atoms of each slab alone, for up to three pairs of endings. The values are those of the pair whose joined cell has the lowest energy in that DFT, once their unlike far faces are allowed for. The joined cells have the same atoms, and what one far face costs more than another is taken from single points of the same method, on slabs as wide as one repeat of the ending, which have those far faces, as the potential relaxed them, under the same top. Band edges are those of the unstrained bulk crystals in HSE06, plus any spin–orbit shift, lined up by the atoms' potentials in each slab's middle, and followed to the interface along any field there. The spin–orbit shifts of KTbS₂ are from r²SCAN in VASP.", "check_against_measurements": {"summary": "The barriers were compared with published measurements on 249 pairs, whatever face was measured and with a pair's two barriers related by its measured gap, and were 0.45 eV off for electrons and 0.53 for holes (root mean square), with the largest misses on wide gaps. Their differences between two substrates under one metal beat predicting none, though for electrons only narrowly without the gaps of over 5 eV, but those between two metals on one substrate didn't: they were 0.44 eV off against 0.38, though 70% of those measured at 0.2 eV or more had the right sign. The works were compared with those of 62 pairs, mostly from liquid drops on ceramics or glass and then raised by 28% (the median by which the solid metals' calculated surface energies exceed their liquids' measured surface tensions), and were 0.76 J/m² too high on average, most of all on nitrides, SiC and diamond, and their differences were worse than predicting none (1.04 against 0.54 J/m²). The dipole is unchecked. Where two metals' barriers were calculated to differ by 0.65 eV or more, the measured difference was typically a third of that, so a ranking of metals is the calculation's, and may not hold in real contacts. The 25 electron barriers that were calculated at 0.6 eV or less, with 1.5 eV or more for holes, were 0.5 eV too low on average. About a fifth of the library was added after this comparison: most of its magnets, ordered alloys and semimetals, every crystal of over 24 atoms, and those with Pr, Nd or a noble gas. Eleven electron barriers with those metals, seven of them Cr's, were then 0.77 eV off, or 0.43 without Cr on BN, which was 2.2 eV too low. Three more were stopped unfinished.", "properties": {"electron barrier": {"bar": "missed, with an error in a change of substrate of 0.63 eV, against a bar of 0.40 and 1.31 for predicting no change", "least_change_taken_as_resolved": "0.65 eV"}, "hole barrier": {"bar": "missed, with an error in a change of substrate of 0.80 eV, against a bar of 0.40 and 1.71 for predicting no change", "least_change_taken_as_resolved": "0.8 eV"}}, "failed": {"a barrier's change between two metals on one substrate": "an error of 0.44 eV, against a bar of 0.40 and 0.38 for predicting no change", "work of separation": "an error in a change of 1.04 J/m², against a bar of 0.45 and 0.54 for predicting no change"}}, "known_limit": "Against measurements of liquid metals on crystals with a gap, this method's works of separation did worse than predicting no change. They are those of ideal, clean faces, and can be many times the measured ones, above all on diamond, SiC and nitrides. Where our DFT code holds a lanthanide's 4f shell in the core, it uses pslibrary's PAW files with an added f projector. That projector was set by agreement with VASP, so a repeat in VASP isn't wholly independent. Our DFT code often warns that a k-mesh, which is shifted off Γ, lacks the crystal's symmetry. For 107 bulk crystals with that warning, the HSE06 gaps were within 0.1 eV of VASP's. Its effect on the slabs is untested.", "warnings": ["The 4f electrons of Tb are held in the core, as for a trivalent atom, by pslibrary's PAW files with an added f projector that was set by agreement with VASP.", "Nothing tests how far the two crystals would react in time, or whether this interface could be grown. Other faces, endings or oxygen contents can give very different values."], "caution": "Some of these results are doubtful; see the notes after them.", "substrate": {"formula": "KTbS2", "space_group": "R-3m", "lattice_lengths_A": [4.038, 4.038, 21.829], "face": "(0001)", "cells_in_the_ending": 2, "outer_planes_before_relaxing": "K, S₂ at 2.1 Å", "on_the_relaxed_bare_face": "each element's outermost atom lies at a depth of 0.0 Å for K, 1.8 Å for S and 3.3 Å for Tb", "hse06_gap_eV": 3.14, "r2scan_rvv10_gap_without_spin_orbit_coupling_eV": 2.6, "spin_orbit_coupling_included": true, "bare_ionisation_energy_eV": 2.39, "bare_electron_affinity_eV": -0.75}, "film": {"formula": "W", "space_group": "Pm-3n", "lattice_lengths_A": [5.037, 5.037, 5.037], "face": "(111)", "cells_in_the_ending": 1, "outer_planes_before_relaxing": "W₃, W at 0.7 Å, W₃ at 1.5 Å, W at 2.2 Å", "note": "The lattice lengths are the unstrained crystal's, and the bare levels the strained film's.", "bare_work_function_eV": 4.56}, "fit": "2 cells of W(111) on 6 of KTbS₂(0001), with [10-1] along [1-100], in 84.7 Å² and 136 atoms; the film is strained by −1.8% and −1.8% in the plane and +1.8% along its normal", "values": {"electron_barrier_eV": 2.83, "hole_barrier_eV": 0.32, "work_of_separation_J_per_m2": 0.36, "shortest_distance_across_A": 3.42, "interface_dipole_eV": 2.49}, "standard_errors": {"electron_barrier_eV": 0.2, "hole_barrier_eV": 0.2, "interface_dipole_eV": 0.2}, "definitions": {"electron_barrier_eV": "The substrate's conduction edge less the Fermi level.", "hole_barrier_eV": "The Fermi level less the substrate's valence edge.", "work_of_separation_J_per_m2": "The energy to part the interface into two relaxed slabs, with the film still strained.", "shortest_distance_across_A": "The shortest distance between an atom of the substrate and one of the film.", "interface_dipole_eV": "How far joining raises the film's levels against the substrate's, from where a common vacuum level puts them.", "standard_errors": "Rough allowances for tied endings, a field in a slab, charge in r²SCAN's bands or a semimetal's gap on the k-mesh. They aren't statistical, and leave out the method's own error."}, "search": ["the learned potential PET-MAD, with D3's dispersion, relaxed 32 placings of 2 pairs of endings, and has a work of separation of 0.51 J/m² for this one", "KTbS₂(0001) is made neutral by a partly filled outer plane, and ends, before relaxing and in 2 cells of its face, in K, S₂ at 2.1 Å", "W ends, before relaxing and in one cell of its face, in W₃, W at 0.7 Å, W₃ at 1.5 Å, W at 2.2 Å", "the potential has no spin, and was given Y in place of Tb"], "other_endings": ["in the same DFT with W ending in W, W₃ at 0.7 Å, W at 1.5 Å, W₃ at 2.2 Å, which ranks 0.14 J/m² behind: electron barrier 2.81 eV, hole barrier 0.33 eV, dipole +2.40 eV and work of separation 0.38 J/m², with a bare work function of 4.45 eV for W and W–K nearest across (its joined cell's furthest atom, of K, moved 0.43 Å)"], "bonding": "shortest distance across 3.42 Å (W–K, the film's atom first); contacts within 1.17 times their covalent radii and 0.7 Å of both atoms' shortest: W–K 16.5 per nm² at 3.42–4.13 Å", "structure": {"cell_A": [[-6.057, -3.497, 0.0], [6.057, -10.492, 0.0], [0.0, 0.0, 48.0]], "symbols": "K S S Tb Tb S S K K S S Tb Tb S S K K S S Tb Tb S S K K S S Tb Tb S S K K S S Tb Tb S S K K S S Tb Tb S S K K S S Tb Tb S S K K S S Tb Tb S S K K S S Tb Tb S S K W W W W W W W W W W W W W W W W W W W W W W W W W W W W W W W W W W W W W W W W W W W W W W W W W W W W W W W W W W W W W W W W", "substrate_atoms": 72, "positions_from_the_learned_potential_A": [[-0.03, -7.01, 6.7], [-2.01, -8.15, 8.58], [2.01, -8.17, 8.54], [2.03, -5.82, 10.01], [-0.02, -9.34, 10.06], [0.02, -6.98, 11.52], [4.02, -7.0, 11.52], [2.02, -8.16, 13.65], [-2.02, -8.16, 13.65], [0.0, -9.33, 15.8], [2.02, -5.83, 15.8], [-2.02, -10.49, 17.29], [0.0, -6.99, 17.29], [2.02, -8.16, 18.78], [-2.02, -8.16, 18.78], [2.02, -5.83, 20.93], [0.0, -9.33, 20.93], [-0.02, -6.99, 23.01], [-2.01, -10.47, 22.98], [-2.04, -8.18, 24.56], [2.04, -8.15, 24.48], [2.02, -5.85, 25.98], [0.03, -9.34, 25.95], [0.02, -7.11, 27.88], [-2.05, -3.51, 6.7], [-4.03, -4.66, 8.58], [-0.01, -4.67, 8.54], [0.02, -2.32, 10.01], [-2.04, -5.84, 10.06], [-2.0, -3.49, 11.52], [2.0, -3.51, 11.52], [0.0, -4.66, 13.65], [-4.04, -4.66, 13.65], [-2.02, -5.83, 15.8], [0.0, -2.33, 15.8], [-4.04, -6.99, 17.29], [-2.02, -3.5, 17.29], [-0.0, -4.66, 18.78], [-4.04, -4.66, 18.78], [0.0, -2.33, 20.93], [-2.02, -5.83, 20.93], [-2.04, -3.51, 23.03], [-4.04, -6.99, 23.03], [-4.07, -4.69, 24.57], [0.01, -4.66, 24.55], [-0.04, -2.34, 26.02], [-2.02, -5.84, 25.99], [-2.27, -3.55, 27.95], [1.99, -10.51, 6.7], [0.01, -11.65, 8.58], [4.03, -11.66, 8.54], [4.05, -9.32, 10.01], [2.0, -12.84, 10.06], [2.03, -10.48, 11.52], [6.04, -10.5, 11.52], [4.04, -11.66, 13.65], [0.0, -11.66, 13.65], [2.02, -12.82, 15.8], [4.04, -9.33, 15.8], [0.0, -13.99, 17.29], [2.02, -10.49, 17.29], [4.04, -11.66, 18.78], [-0.0, -11.66, 18.78], [4.04, -9.33, 20.93], [2.02, -12.82, 20.93], [2.02, -10.49, 22.98], [-6.04, -3.51, 23.0], [-0.0, -11.66, 24.51], [-1.99, -1.17, 24.51], [4.07, -9.3, 25.91], [2.01, -12.79, 25.96], [2.19, -10.36, 27.86], [0.11, -11.58, 41.3], [2.31, -9.74, 40.76], [-2.59, -3.62, 40.76], [-5.43, -3.92, 40.76], [4.15, -11.58, 40.13], [0.17, -9.85, 39.4], [4.65, -8.9, 39.4], [1.58, -12.49, 39.4], [-3.92, -4.59, 38.55], [-1.89, -2.83, 37.89], [5.65, -10.7, 37.88], [2.64, -10.73, 37.88], [0.11, -11.58, 37.14], [-3.92, -2.83, 36.41], [0.61, -1.97, 36.42], [3.65, -8.97, 36.42], [4.16, -11.58, 35.68], [0.12, -13.34, 34.92], [1.64, -10.7, 34.91], [-1.41, -10.7, 34.91], [-3.92, -4.59, 34.19], [4.12, -9.85, 33.47], [-3.37, -1.98, 33.47], [-0.4, -1.92, 33.48], [0.12, -11.58, 32.8], [2.09, -9.79, 31.95], [-2.41, -3.77, 31.96], [-5.38, -3.7, 31.97], [4.15, -11.53, 31.18], [-0.13, -9.98, 30.66], [4.95, -9.07, 30.6], [1.65, -12.24, 30.69], [0.11, -4.59, 41.3], [-3.75, -6.24, 40.76], [3.46, -7.11, 40.76], [0.62, -7.42, 40.76], [-1.91, -8.08, 40.13], [0.17, -2.86, 39.4], [-1.41, -5.41, 39.4], [1.58, -5.5, 39.4], [2.13, -8.09, 38.55], [-1.89, -9.82, 37.89], [-0.41, -7.2, 37.88], [-3.42, -7.23, 37.88], [0.11, -4.59, 37.14], [2.14, -6.33, 36.41], [0.61, -8.96, 36.42], [-2.4, -5.47, 36.42], [-1.9, -8.08, 35.68], [0.12, -6.35, 34.91], [1.64, -3.71, 34.91], [-1.41, -3.71, 34.92], [2.13, -8.09, 34.2], [-1.93, -6.37, 33.48], [2.68, -5.49, 33.47], [-0.39, -8.92, 33.46], [0.12, -4.58, 32.81], [-3.97, -6.29, 31.96], [3.64, -7.3, 31.95], [0.71, -7.19, 31.95], [-1.92, -8.13, 31.21], [-0.12, -2.88, 30.69], [-1.18, -5.62, 30.74], [1.6, -5.16, 30.66]], "relaxed_positions_A": [[-0.03, -7.01, 6.7], [-2.01, -8.15, 8.58], [2.01, -8.17, 8.54], [2.03, -5.82, 10.01], [-0.02, -9.34, 10.06], [0.02, -6.98, 11.52], [4.02, -7.0, 11.52], [2.02, -8.16, 13.65], [-2.02, -8.16, 13.65], [0.0, -9.33, 15.8], [2.02, -5.83, 15.8], [-2.02, -10.49, 17.29], [0.0, -6.99, 17.29], [2.02, -8.16, 18.78], [-2.02, -8.16, 18.78], [2.02, -5.83, 20.93], [0.0, -9.33, 20.93], [-0.02, -6.99, 23.06], [-2.01, -10.47, 23.03], [-2.04, -8.17, 24.58], [2.04, -8.14, 24.51], [2.02, -5.84, 26.04], [0.02, -9.35, 26.0], [0.02, -7.1, 27.88], [-2.05, -3.51, 6.7], [-4.03, -4.66, 8.58], [-0.01, -4.67, 8.54], [0.02, -2.32, 10.01], [-2.04, -5.84, 10.06], [-2.0, -3.49, 11.52], [2.0, -3.51, 11.52], [0.0, -4.66, 13.65], [-4.04, -4.66, 13.65], [-2.02, -5.83, 15.8], [0.0, -2.33, 15.8], [-4.04, -6.99, 17.29], [-2.02, -3.5, 17.29], [0.0, -4.66, 18.78], [-4.04, -4.66, 18.78], [0.0, -2.33, 20.93], [-2.02, -5.83, 20.93], [-2.04, -3.51, 23.08], [-4.05, -6.99, 23.08], [-4.08, -4.69, 24.6], [0.0, -4.66, 24.58], [-0.04, -2.35, 26.09], [-2.03, -5.85, 26.04], [-2.28, -3.57, 27.95], [1.99, -10.51, 6.7], [0.01, -11.65, 8.58], [4.03, -11.66, 8.54], [4.05, -9.32, 10.01], [2.0, -12.84, 10.06], [2.03, -10.48, 11.52], [6.04, -10.5, 11.52], [4.04, -11.66, 13.65], [0.0, -11.66, 13.65], [2.02, -12.82, 15.8], [4.04, -9.33, 15.8], [0.0, -13.99, 17.29], [2.02, -10.49, 17.29], [4.04, -11.66, 18.78], [0.0, -11.66, 18.78], [4.04, -9.33, 20.93], [2.02, -12.82, 20.93], [2.03, -10.49, 23.04], [-6.04, -3.51, 23.05], [-0.0, -11.66, 24.53], [-2.0, -1.17, 24.55], [4.07, -9.3, 25.97], [1.99, -12.79, 26.01], [2.18, -10.36, 27.86], [0.12, -11.58, 41.34], [2.32, -9.74, 40.8], [-2.58, -3.62, 40.81], [-5.42, -3.92, 40.81], [4.16, -11.58, 40.18], [0.18, -9.85, 39.45], [4.66, -8.9, 39.45], [1.59, -12.49, 39.44], [-3.91, -4.59, 38.6], [-1.87, -2.83, 37.93], [5.66, -10.7, 37.93], [2.65, -10.73, 37.93], [0.13, -11.58, 37.19], [-3.9, -2.83, 36.46], [0.63, -1.97, 36.46], [3.67, -8.97, 36.46], [4.17, -11.58, 35.72], [0.12, -13.33, 34.97], [1.65, -10.69, 34.97], [-1.39, -10.7, 34.96], [-3.91, -4.58, 34.23], [4.13, -9.86, 33.47], [-3.37, -1.97, 33.5], [-0.38, -1.92, 33.48], [0.12, -11.57, 32.82], [2.08, -9.78, 31.95], [-2.41, -3.76, 31.98], [-5.37, -3.69, 31.96], [4.17, -11.59, 31.24], [-0.17, -9.98, 30.69], [4.9, -9.15, 30.65], [1.64, -12.16, 30.71], [0.12, -4.59, 41.34], [-3.74, -6.24, 40.8], [3.48, -7.11, 40.81], [0.64, -7.42, 40.81], [-1.89, -8.08, 40.18], [0.18, -2.86, 39.45], [-1.4, -5.41, 39.45], [1.59, -5.5, 39.44], [2.15, -8.09, 38.6], [-1.87, -9.82, 37.93], [-0.4, -7.2, 37.93], [-3.41, -7.23, 37.93], [0.13, -4.59, 37.19], [2.15, -6.33, 36.46], [0.63, -8.96, 36.46], [-2.39, -5.47, 36.46], [-1.89, -8.08, 35.72], [0.13, -6.34, 34.97], [1.66, -3.7, 34.97], [-1.39, -3.71, 34.97], [2.15, -8.08, 34.22], [-1.92, -6.36, 33.49], [2.7, -5.47, 33.48], [-0.37, -8.91, 33.48], [0.14, -4.58, 32.83], [-3.97, -6.28, 31.97], [3.65, -7.29, 31.95], [0.73, -7.17, 31.94], [-1.88, -8.08, 31.26], [-0.11, -2.97, 30.66], [-1.13, -5.59, 30.74], [1.69, -5.14, 30.67]], "largest_force_eV_per_A": 0.074}, "notes_on_the_results": {"warnings": ["KTbS₂'s bare levels, and so the dipole, are those of its partly filled plane, and may be far from a real surface's. So may the line-up, where the crystals hardly bond.", "The Fermi level has reached r²SCAN's own valence band, whose carriers hold it back, so the barriers are less sure. The edges are read just behind the relaxed atoms.", "The comparison with measurements ranked the pairs of endings by their works of separation less the learned potential's costs of cutting their faces, and wasn't repeated with this ranking."]}, "run_times": ["structure search with the learned potential PET-MAD and D3 (136 atoms): 230 s on 16 vCPUs (AMD EPYC).", "r²SCAN+rVV10 potentials and edges of a bulk crystal in our DFT code (4 atoms): 4 s on 16 vCPUs (AMD EPYC).", "HSE06 band edges of a bulk crystal in our DFT code (4 atoms): 38 s on 16 vCPUs (Intel Xeon).", "r²SCAN+rVV10 relaxation of a slab in our DFT code, 5 runs (64 to 136 atoms): 47 to 1,225 s each on 16 vCPUs (AMD EPYC, Intel Xeon).", "r²SCAN+rVV10 single point of a slab in our DFT code, 2 runs (136 atoms): 304 to 463 s each on 60 vCPUs (AMD EPYC, Intel Xeon).", "r²SCAN+rVV10 single point of a slab in our DFT code, 3 runs (64 to 72 atoms): 56 to 200 s each on 16 vCPUs (AMD EPYC, Intel Xeon).", "r²SCAN+rVV10 single points of two or three slabs that differ in their far faces, for the ranking, in our DFT code (32 to 40 atoms): 325 s on 16 vCPUs (Intel Xeon).", "HSE06 band edges of KTbS₂, at listed points and over the zone, in our DFT code (4 atoms): 11 s on 16 vCPUs (AMD EPYC)."]}